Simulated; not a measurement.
{"material": "amorphous Ge₂₄As₅S₃₅.₅Te₃₅.₅", "family": "chalcogenide glasses", "design": {"Ge": 24, "As": 5, "Sb": 0, "Si": 0, "Ga": 0, "chalcogens": {"Te": 50, "S": 50}}, "nominal_atomic_percent": {"Ge": 24, "As": 5, "S": 35.5, "Te": 35.5}, "method": "One small cell of this glass, which a learned potential quenched from the melt. r²SCAN-D3 in the DFT code relaxed the atoms without spin, in a cell whose volume the potential had set, and HSE06 was run on the result. A gap lies between a cell's highest filled and lowest empty levels at Γ. The gap without tail states leaves about four orbitals per hundred atoms out of each band. The formation energy is from the elements' crystals, with no correction. The quench is many orders of magnitude faster than any real melt's, and the glass has no hydrogen or pores, so a deposited film may be denser or lighter. This composition may crystallise or unmix when it is really melted. In tests r²SCAN-D3 lowered the potential's resting cells by 20 to 75 meV/atom, so the potential's structures are approximate.", "check_against_measurements": "None of these values has been checked against measurements.", "atoms_in_the_cell": {"As": 4, "Ge": 19, "S": 28, "Te": 28}, "shows_crystalline_order": false, "formation_energy_ev_per_atom": -0.097, "r2scan_gap_ev": 0.736, "r2scan_gap_without_tail_states_ev": 1.348, "hse06_gap_ev": 1.108, "hse06_gap_without_tail_states_ev": 1.799, "relaxation": {"converged": true, "steps": 18, "energy_change_ev": -3.754, "largest_force_left_ev_per_angstrom": 0.055}, "structure_from_the_learned_potential": {"cubic_cell_side_angstrom": 13.59, "positions_angstrom": {"As": [[4.956, 2.839, 9.057], [2.799, 5.933, 7.8], [3.885, 1.726, 4.989], [13.058, 3.068, 12.692]], "Ge": [[4.254, 9.544, 2.332], [0.26, 5.278, 5.082], [4.852, 11.727, 4.988], [2.962, 8.441, 10.091], [2.708, 3.112, 0.867], [4.951, 9.275, 7.991], [12.854, 1.071, 4.386], [12.06, 11.133, 4.467], [9.875, 7.639, 9.45], [11.772, 10.748, 10.595], [11.232, 7.701, 5.57], [9.672, 13.486, 3.349], [10.497, 2.586, 10.676], [2.273, 6.408, 2.292], [1.531, 11.361, 11.07], [8.037, 7.421, 6.637], [7.779, 4.789, 9.715], [1.805, 11.811, 3.321], [6.032, 4.001, 0.947]], "S": [[0.016, 11.25, 9.405], [10.219, 11.312, 3.171], [12.551, 12.903, 5.738], [0.837, 6.574, 6.84], [11.609, 8.497, 10.565], [1.95, 9.306, 11.898], [3.018, 8.116, 3.551], [8.644, 9.005, 8.18], [2.144, 6.365, 9.923], [8.847, 0.353, 5.381], [12.002, 9.695, 6.217], [0.002, 10.522, 2.961], [2.068, 4.761, 3.839], [5.217, 8.503, 10.095], [12.382, 6.603, 3.98], [8.557, 6.527, 10.892], [11.154, 1.802, 12.692], [8.256, 2.84, 10.725], [5.945, 10.336, 3.594], [4.662, 2.265, 1.694], [3.12, 11.31, 1.581], [11.346, 1.264, 2.742], [9.16, 7.846, 4.727], [2.678, 11.268, 5.318], [6.432, 4.946, 3.083], [2.706, 9.551, 8.149], [5.212, 0.129, 4.072], [5.518, 4.93, 9.668]], "Te": [[9.157, 9.363, 13.56], [7.072, 11.096, 12.951], [5.218, 8.508, 0.072], [7.791, 0.658, 1.704], [3.794, 12.315, 10.151], [5.503, 7.548, 6.115], [12.559, 4.513, 1.278], [8.599, 11.683, 6.263], [12.108, 4.618, 10.744], [5.973, 11.758, 7.438], [12.024, 11.271, 13.145], [3.828, 5.617, 0.298], [1.474, 0.81, 3.013], [5.892, 2.968, 6.479], [4.631, 0.097, 12.384], [0.282, 6.819, 0.622], [2.648, 0.608, 7.03], [2.416, 3.179, 8.266], [11.236, 6.091, 7.752], [12.722, 3.104, 6.037], [9.792, 12.214, 9.664], [8.597, 4.771, 7.161], [8.838, 13.293, 12.907], [2.879, 2.185, 11.908], [11.179, 0.885, 8.817], [7.542, 7.568, 1.328], [7.644, 3.119, 3.997], [0.589, 12.977, 12.862]]}}, "structure_relaxed_by_dft": {"cubic_cell_side_angstrom": 13.59, "positions_angstrom": {"As": [[4.876, 2.826, 9.344], [3.036, 5.939, 7.924], [3.373, 1.565, 5.428], [12.902, 3.398, 13.049]], "Ge": [[4.005, 9.609, 2.333], [0.406, 5.294, 4.942], [4.415, 11.785, 4.923], [3.064, 8.398, 10.093], [2.71, 3.214, 0.528], [5.025, 9.208, 7.901], [12.591, 1.194, 4.243], [11.873, 11.228, 4.429], [10.106, 7.565, 9.536], [12.015, 10.916, 10.587], [11.446, 7.738, 5.776], [9.261, 13.406, 3.456], [10.735, 2.529, 10.765], [2.107, 6.481, 1.967], [1.84, 11.36, 11.169], [8.154, 7.146, 6.769], [7.975, 4.662, 9.72], [1.468, 11.847, 3.173], [6.055, 4.055, 0.725]], "S": [[0.364, 11.165, 9.457], [10.052, 11.34, 3.144], [12.463, 13.026, 5.63], [1.367, 6.622, 6.488], [11.334, 8.757, 11.002], [2.077, 9.218, 11.91], [2.857, 8.023, 3.422], [8.59, 8.708, 8.327], [2.187, 6.363, 9.985], [8.61, 0.019, 5.605], [11.848, 9.9, 6.232], [13.31, 10.509, 2.886], [1.785, 4.676, 3.295], [5.332, 8.503, 10.019], [12.673, 6.919, 4.088], [8.876, 6.3, 10.959], [11.189, 1.904, 12.878], [8.478, 2.682, 10.639], [5.62, 10.391, 3.683], [4.594, 2.423, 1.55], [2.798, 11.271, 1.481], [10.734, 1.462, 3.013], [9.381, 7.515, 4.928], [2.279, 11.193, 5.156], [7.014, 4.782, 2.736], [2.783, 9.38, 8.077], [4.68, 0.209, 4.1], [5.732, 4.854, 9.977]], "Te": [[9.336, 8.759, 13.522], [8.015, 10.695, 12.153], [5.243, 8.984, 0.173], [7.424, 0.273, 1.636], [4.324, 12.084, 10.813], [5.711, 7.483, 6.039], [11.809, 5.09, 1.163], [8.177, 11.291, 6.169], [12.452, 4.476, 10.668], [5.577, 11.908, 7.32], [12.338, 11.196, 13.151], [3.777, 5.7, 0.124], [1.047, 0.801, 2.687], [5.284, 3.361, 6.048], [4.426, 0.336, 12.873], [13.554, 7.042, 0.494], [3.106, 0.224, 7.702], [2.54, 3.338, 8.118], [12.099, 6.722, 8.084], [12.818, 3.188, 5.987], [10.263, 12.293, 9.222], [8.704, 4.661, 7.264], [8.904, 13.111, 13.056], [3.136, 2.308, 11.449], [11.784, 0.946, 9.002], [7.273, 7.903, 1.654], [7.19, 2.855, 4.142], [0.765, 13.007, 12.834]]}}, "run_times": ["a learned potential's quench at 0.5 K/ps in LAMMPS, 4 melts to a run, 4 runs (400 atoms): 5,001 to 7,252 s each on 4 vCPUs (AMD EPYC, Intel Xeon).", "a learned potential's quench of 6 small cells in LAMMPS (79 atoms): 186 s on 4 vCPUs (Intel Xeon).", "r²SCAN-D3 relaxation, 6 runs (79 atoms): 126 to 918 s each on 16 vCPUs (AMD EPYC, Intel Xeon).", "r²SCAN-D3 single point, 6 runs (79 atoms): 11 to 25 s each on 16 vCPUs (AMD EPYC, Intel Xeon).", "HSE06 single point, 6 runs (79 atoms): 24 to 86 s each on 16 vCPUs (AMD EPYC, Intel Xeon)."]}